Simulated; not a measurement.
{"formula": "ZnSe", "space_group": "P6_3mc", "property": "band gap", "method": {"name": "HSE06, without phonons or spin–orbit coupling, but for the values that name the coupling", "program": "dft", "known_error": "In our tests on 150 semiconductors to which it gave 1 to 4 eV, HSE06 missed the measured gap by 0.3 eV on average, and was up to about 1 eV too narrow in ionic ones."}, "notes": ["The change that spin–orbit coupling makes to the gap is from HSE06 made self-consistent with it.", "In our tests on 16 gaps under 4 eV, HSE06 with the coupling was 0.2 eV narrower than measured on average, and it can be 1 eV narrower in an ionic crystal.", "The remaining notes are on the crystal's structure and ground state.", "A crystal with this formula and space group has been made, but this one began from another, predicted structure, and needn't have the same arrangement of atoms."], "values": {"band_gap_eV": 2.43, "gap_type": "direct", "valence_top_at": "Γ", "conduction_bottom_at": "Γ", "least_direct_gap_eV": 2.43, "band_gap_with_spin_orbit_eV": 2.29, "least_direct_gap_with_spin_orbit_eV": 2.29}, "measured": ["Measured on ZnSe (F-43m): band gap 2.7 eV (bulk).", "Measured on ZnSe (sphalerite, F-43m): band gap 2.58 eV (at Γ).", "Measured on ZnSe (F-43m): band gap 2.67 eV (300 K, direct).", "Measured on ZnSe (F-43m): band gap 2.7 eV (p-type).", "Measured on ZnSe (zincblende, F-43m): band gap 2.67 eV.", "Measured on ZnSe (zincblende, F-43m): band gap 2.7 eV (298 K)."], "structure": {"cell": {"a": 4.005, "c": 32.732}, "sites": [["Zn", "2a", 0, 0, 0], ["Zn", "2a", 0, 0, 0.2003], ["Zn", "2b", "1/3", "2/3", 0.1001], ["Zn", "2b", "1/3", "2/3", 0.4001], ["Zn", "2b", "1/3", "2/3", 0.8002], ["Se", "2a", 0, 0, 0.075], ["Se", "2a", 0, 0, 0.2752], ["Se", "2b", "1/3", "2/3", 0.1752], ["Se", "2b", "1/3", "2/3", 0.475], ["Se", "2b", "1/3", "2/3", 0.8751]], "relaxed_in": "r²SCAN", "starting_structure": "a guess, made by putting other elements into another crystal's structure, and relaxing or resizing it with learned potentials"}, "ground_state": {"method": "r²SCAN", "program": "dft", "energy_above_hull_meV_per_atom": 0, "band_gap_eV": 1.88, "magnetic_order": "none"}, "run_times": {"this_property": ["HSE06 single point with band energies, 2 runs (20 atoms, bands at 1 k-point): 40 s (16 k-points) and 50 s (36 k-points) on 16 vCPUs (AMD EPYC).", "r²SCAN+SOC single point with band energies (20 atoms, 25 k-points, with a search for the band edges over many further k-points): 25 s on 16 vCPUs (AMD EPYC).", "HSE06+SOC single point (20 atoms, 16 k-points): 1.7 min on 32 vCPUs (AMD EPYC).", "Together these used 86 vCPU-minutes."]}}